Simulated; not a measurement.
{"series": "added HF (6 for each (1×1) cell), on bare (111) faces of the class: oxide", "what_changes": "the material, and with it the slab's cell and thickness", "about": "These values are gathered from the members' own records, and the series may have further members that aren't given here. A pair of members is compared in the methods that have both. The methods disagree on it if two put it in opposite orders, each by more than any stated margin, and it's otherwise too close to tell if one is within that margin. Signs are counted likewise. A percentage is null where the mean size is within the margin. Agreement between methods doesn't show that they're right.", "quantities": [{"quantity": "the mean energy of HF(g) → HF(surface, split or whole), in eV", "methods_and_checks": ["r²SCAN+rVV10, on the lowest structures that a search on learned potentials and DFT's relaxations found. A mean or a change counts from the starting surface. RPBE, rev-vdW-DF2 and HSE06 are single points on the r²SCAN+rVV10 structures and lattice, and of those only rev-vdW-DF2 has dispersion. The cell keeps the untreated lattice, so a modified layer can be strained. Energies have no zero-point, thermal or spin–orbit terms, and none is a barrier. These values haven't been checked against measurements."], "members": [{"member": "bare bixbyite In₂O₃(111), at 3.4 per nm²", "note": "Back bonds broken in the cell: 3. Added atoms that lie beneath a neighbour, other than H on N, O or a halogen: 0. Still whole: 0 of the 6 HF. Formed, and still on the surface: 1 H₂O (1 bonded to an atom of the surface).", "r²SCAN+rVV10": -1.73, "RPBE": -1.03, "rev-vdW-DF2": -1.42, "HSE06": -1.43}, {"member": "bare bixbyite Y₂O₃(111), at 3.1 per nm²", "note": "Back bonds broken in the cell: 0. Added atoms that lie beneath a neighbour, other than H on N, O or a halogen: 2. Still whole: 0 of the 6 HF.", "r²SCAN+rVV10": -2.68, "RPBE": -1.99, "rev-vdW-DF2": -2.41, "HSE06": -2.38}], "agreement": {"margin": 0.03, "all methods": {"on_each_member's_sign": {"agree": 2, "disagree": 0}, "on_each_pair's_order": {"agree": 1, "disagree": 0}}, "RPBE against r²SCAN+rVV10": {"on_each_member's_sign": {"agree": 2, "disagree": 0}, "on_each_pair's_order": {"agree": 1, "disagree": 0}, "mean_difference": 0.695, "mean_absolute_difference_as_percent_of_the_mean_size": 31.5, "mean_absolute_difference_in_changes_between_members_as_percent_of_their_mean_size": 1.1}, "rev-vdW-DF2 against r²SCAN+rVV10": {"on_each_member's_sign": {"agree": 2, "disagree": 0}, "on_each_pair's_order": {"agree": 1, "disagree": 0}, "mean_difference": 0.29, "mean_absolute_difference_as_percent_of_the_mean_size": 13.2, "mean_absolute_difference_in_changes_between_members_as_percent_of_their_mean_size": 4.2}, "HSE06 against r²SCAN+rVV10": {"on_each_member's_sign": {"agree": 2, "disagree": 0}, "on_each_pair's_order": {"agree": 1, "disagree": 0}, "mean_difference": 0.3, "mean_absolute_difference_as_percent_of_the_mean_size": 13.6, "mean_absolute_difference_in_changes_between_members_as_percent_of_their_mean_size": 0.0}}}, {"quantity": "the rise of the vacuum level over the slab's inside, in eV", "methods_and_checks": ["r²SCAN+rVV10, on the lowest structures that a search on learned potentials and DFT's relaxations found. A mean or a change counts from the starting surface. RPBE, rev-vdW-DF2 and HSE06 are single points on the r²SCAN+rVV10 structures and lattice, and of those only rev-vdW-DF2 has dispersion. The cell keeps the untreated lattice, so a modified layer can be strained. Energies have no zero-point, thermal or spin–orbit terms, and none is a barrier. These values haven't been checked against measurements. A rebuilt layer's shift of levels depends on the structure that its search ended in, which all the methods share. In 76 such layers a second search moved it by a mean 22% (0.24 eV) in r²SCAN+rVV10, and by up to 2 eV, with a change of sign. It moved 78 plain overlayers' shifts by a mean 4%, and seven of those by 0.05 to 0.5 eV."], "members": [{"member": "bare bixbyite In₂O₃(111), at 3.4 per nm²", "r²SCAN+rVV10": 0.01, "RPBE": 0.04, "rev-vdW-DF2": 0.0, "HSE06": 0.06}, {"member": "bare bixbyite Y₂O₃(111), at 3.1 per nm²", "r²SCAN+rVV10": -0.76, "RPBE": -0.69, "rev-vdW-DF2": -0.76, "HSE06": -0.77}], "agreement": {"margin": 0.03, "all methods": {"on_each_member's_sign": {"agree": 1, "disagree": 0, "too_close_to_tell": 1}, "on_each_pair's_order": {"agree": 1, "disagree": 0}}, "RPBE against r²SCAN+rVV10": {"on_each_member's_sign": {"agree": 1, "disagree": 0, "too_close_to_tell": 1}, "on_each_pair's_order": {"agree": 1, "disagree": 0}, "mean_difference": 0.05, "mean_absolute_difference_as_percent_of_the_mean_size": 13.0, "mean_absolute_difference_in_changes_between_members_as_percent_of_their_mean_size": 5.2}, "rev-vdW-DF2 against r²SCAN+rVV10": {"on_each_member's_sign": {"agree": 1, "disagree": 0, "too_close_to_tell": 1}, "on_each_pair's_order": {"agree": 1, "disagree": 0}, "mean_difference": -0.005, "mean_absolute_difference_as_percent_of_the_mean_size": 1.3, "mean_absolute_difference_in_changes_between_members_as_percent_of_their_mean_size": 1.3}, "HSE06 against r²SCAN+rVV10": {"on_each_member's_sign": {"agree": 1, "disagree": 0, "too_close_to_tell": 1}, "on_each_pair's_order": {"agree": 1, "disagree": 0}, "mean_difference": 0.02, "mean_absolute_difference_as_percent_of_the_mean_size": 7.8, "mean_absolute_difference_in_changes_between_members_as_percent_of_their_mean_size": 7.8}}}]}